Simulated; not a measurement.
{"formula": "Y5Pt6", "space_group": "Cmmm", "property": "plasma frequency and Fermi velocity", "method": {"name": "r²SCAN", "program": "The DFT code and BoltzTraP2 26.3.1", "known_error": "In our tests on 28 metals, its plasma frequencies missed the measured ones by 13% in the median and were mostly too high, most of all in the magnets Fe and FeSn, at 1.7 and 2.6 times the measured."}, "notes": ["BoltzTraP2 interpolated the bands from 410 irreducible k-points. The sums over the Fermi surface are at 300 K, without spin–orbit coupling. The plasma frequency is Drude's, unscreened. All electrons are taken to have one mean free path λ, which isn't calculated. Correlations that make electrons heavier are left out."], "structure": {"cell": {"a": 4.242, "b": 29.514, "c": 3.849}, "sites": [["Y", "2a", 0, 0, 0], ["Y", "4i", 0, 0.3815, 0], ["Y", "4j", 0, 0.1978, 0.5], ["Pt", "4i", 0, 0.2815, 0], ["Pt", "4j", 0, 0.1001, 0.5], ["Pt", "4j", 0, 0.4566, 0.5]], "relaxed_in": "r²SCAN", "starting_structure": "a guess, made by putting other elements into a known structure and scaling its cell"}, "values": {"plasma_frequency_eV": 3.52, "rms_fermi_velocity_1e5_m_per_s": 4.28, "resistivity_times_mean_free_path_1e-16_ohm_m2": 18.7, "lowest_plasma_frequency_eV": 2.84, "highest_plasma_frequency_eV": 4.03, "resistivity_times_mean_free_path_along_best_axis_1e-16_ohm_m2": 15.1, "resistivity_times_mean_free_path_along_worst_axis_1e-16_ohm_m2": 27.7}, "ground_state": {"method": "r²SCAN", "program": "dft", "energy_above_hull_meV_per_atom": 48, "magnetic_order": "none"}, "notes_on_the_results": {"notes": ["The plasma frequency is 4.03 eV along a, 3.59 along c and 2.84 along b, with a root mean square of 3.52. On their own k-mesh, these sums have 0.57 states per eV and atom at the Fermi level.", "The resistivity times λ is 15.1 × 10⁻¹⁶ Ω m² along a, 17.3 along c and 27.7 along b, with a harmonic mean of 18.7."]}, "run_times": {"this_property": ["r²SCAN single point with band energies, 5 runs (11 atoms, 192 k-points): from 10 s (bands at 70 k-points) to 26 s (bands at 410 k-points) on 16 vCPUs (AMD EPYC), summing to 95 s.", "BoltzTraP2, band interpolation and Boltzmann transport, 3 runs (11 atoms, 7 bands): from 5 s (70 irreducible k-points) to 6 s (410 irreducible k-points) on 4 vCPUs (AMD EPYC), summing to 16 s.", "Together these used 26 vCPU-minutes."]}}